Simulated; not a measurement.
{"formula": "La2Ni4InSi3", "space_group": "P-4m2", "property": "Bader charges", "method": {"name": "r²SCAN, with Bader's analysis of the density", "program": "our DFT code", "known_error": "In our tests on over 100 crystals, our DFT code's and VASP's mean charges of an element differed by 0.01 e in the median, and by about 0.3 e at most, in perchlorates, where our DFT code's match a calculation with all the electrons."}, "notes": ["Sites are numbered by element in the order of the structure's list, and are given only where an element's atoms differ by 0.05 e or more.", "A Bader charge is not an oxidation state: in a salt it's usually smaller, and in an alloy it also counts how the atoms share the space.", "Our own script averages the atoms' charges, and gives any maximum of the density on a bond between two like atoms of a non-metal or metalloid to those atoms.", "Electrons between the atoms, as in an electride, count as an atom's unless the density has a maximum there."], "values": {"mean_charges_e": {"La": 1.53, "Ni": -0.58, "In": 0.15, "Si": -0.29}, "charges_of_unlike_sites_e": {"Ni1": -0.5, "Ni2": -0.5, "Ni3": -0.67, "Si1": -0.43, "Si2": -0.23}, "mean_basin_volumes_Å3": {"La": 20.2, "Ni": 15.1, "In": 18.3, "Si": 17.2}}, "structure": {"cell": {"a": 4.167, "c": 9.844}, "sites": [["La", "2g", 0, 0.5, 0.2385], ["Ni", "1a", 0, 0, 0], ["Ni", "1b", 0.5, 0.5, 0], ["Ni", "2g", 0, 0.5, 0.6457], ["In", "1c", 0.5, 0.5, 0.5], ["Si", "1d", 0, 0, 0.5], ["Si", "2g", 0, 0.5, 0.8844]], "relaxed_in": "r²SCAN", "starting_structure": "a guess, made by putting other elements into a known structure and scaling its cell"}, "ground_state": {"method": "r²SCAN", "program": "our DFT code", "energy_above_hull_meV_per_atom": 70, "magnetic_order": "none"}, "run_times": {"this_property": ["Our DFT code, r²SCAN single point with Bader charges (10 atoms, 576 k-points): 62 s on 4 vCPUs (AMD EPYC)."]}}